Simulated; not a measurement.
{"series": "Pt clusters on bare Ge(100), with buckled dimers (p(2×2))", "what_changes": "the number of atoms", "about": "These values are gathered from the members' own records, and the series may have further members that aren't given here. A pair of members is compared in the methods that have both. The methods disagree on it if two put it in opposite orders, each by more than any stated margin, and it's otherwise too close to tell if one is within that margin. Signs are counted likewise. A percentage is null where the mean size is within the margin. Agreement between methods doesn't show that they're right.", "quantities": [{"quantity": "energy per atom over the bulk metal, in eV", "methods_and_checks": ["Slab DFT in our DFT code, on the lowest flat and heaped clusters that a search with learned potentials and DFT found. Each semilocal method relaxed those, and any hybrid's or VASP's values are single points. A positive binding is a gain. One that breaks or much stretches a bond of the slab counts as reacted, and is used only where no other was found, or where most clusters react. A cluster is heaped if an atom sits on top of others, or stands over 1.2 Å above one and clearly further from the slab, so an upright one counts. Any other is called flat, and can be tilted, puckered or even three-dimensional. Either may be a saddle. This method missed our own marks against measurements. In r²SCAN+rVV10, dimers' binding on metals had a median error of 47% (0.09 eV; always guessing the measured median gives 34%), too strong in 6 of 14, with the right sign in 10 of 11 changes over 0.1 eV. Lone atoms' binding, nearly all on metals, had a median error of 26% (0.53 eV; always guessing the measured median gives 15%), too strong in 21 of 26, with the right sign in 48 of 62 changes over 0.1 eV. Whether the flat cluster of six is the lower gave the observed wetting in 50 of 59 pairs, and wrongly said 'wets' in 9 and 'does not wet' in 0, while guessing that metals alone are wetted gets 50. No nitride, silica or passivated face was among these. The search can miss a form's lowest cluster, and the slab, its mesh or a sheet's cell can be too small. A search of twice the effort from another seed, on 25 random pairs whose surface mostly stays intact, ended over 0.1 eV lower for 8 of 129 structures and as much higher for 1 (by at most 1.2 eV, or 11% of that one's binding against free atoms). It found 6 forms that the first hadn't, and missed 3. With a denser mesh (and a metal one layer thicker) or a wider sheet, the binding per atom of 12 clusters of four against free atoms moved by at most 0.09 eV (2%). Heaped less flat moved by at most 0.11 eV (10% of its mean size), but for one case whose new search missed the lowest heap, by 2.0 eV."], "members": [{"member": "2 atoms", "note": "The surface reacts, and a lower structure may well have been missed.", "r²SCAN+rVV10": 0.12, "PBEsol": -0.01, "rev-vdW-DF2": 0.01}, {"member": "3 atoms", "note": "The surface reacts, and a lower structure may well have been missed.", "r²SCAN+rVV10": 0.11, "PBEsol": 0.05, "rev-vdW-DF2": 0.03}], "agreement": {"margin": 0.04, "all methods": {"on_each_member's_sign": {"agree": 0, "disagree": 0, "too_close_to_tell": 2}, "on_each_pair's_order": {"agree": 0, "disagree": 0, "too_close_to_tell": 1}}, "PBEsol against r²SCAN+rVV10": {"on_each_member's_sign": {"agree": 1, "disagree": 0, "too_close_to_tell": 1}, "on_each_pair's_order": {"agree": 0, "disagree": 0, "too_close_to_tell": 1}, "mean_difference": -0.095, "mean_absolute_difference_as_percent_of_the_mean_size": 82.6, "mean_absolute_difference_in_changes_between_members_as_percent_of_their_mean_size": null}, "rev-vdW-DF2 against r²SCAN+rVV10": {"on_each_member's_sign": {"agree": 0, "disagree": 0, "too_close_to_tell": 2}, "on_each_pair's_order": {"agree": 0, "disagree": 0, "too_close_to_tell": 1}, "mean_difference": -0.095, "mean_absolute_difference_as_percent_of_the_mean_size": 82.6, "mean_absolute_difference_in_changes_between_members_as_percent_of_their_mean_size": null}}}]}